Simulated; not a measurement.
{"formula": "Ra2Mn2OSe2F2", "space_group": "I4/mmm", "property": "Bader charges", "method": {"name": "r²SCAN, with Bader's analysis of the density", "program": "our DFT code", "known_error": "In our tests on over 100 crystals, our DFT code's and VASP's mean charges of an element differed by 0.01 e in the median, and by about 0.3 e at most, in perchlorates, where our DFT code's match a calculation with all the electrons."}, "notes": ["A Bader charge is not an oxidation state: in a salt it's usually smaller, and in an alloy it also counts how the atoms share the space.", "Our own script averages the atoms' charges, and gives any maximum of the density on a bond between two like atoms of a non-metal or metalloid to those atoms.", "The values leave out spin–orbit coupling.", "The remaining notes are on the crystal's structure and ground state.", "Nearly all the compounds of Ra from which the hull is built are copies of like elements' compounds, so a missing competing phase is likelier than usual.", "r²SCAN can choose the wrong magnetic order, or give one to a crystal that really has none."], "caution": "The crystal's structure or ground state is in some doubt; see the notes after the results.", "values": {"mean_charges_e": {"Ra": 1.62, "Mn": 1.28, "O": -1.42, "Se": -1.32, "F": -0.87}, "mean_basin_volumes_Å3": {"Ra": 27.7, "Mn": 11.7, "O": 14.5, "Se": 32.5, "F": 15.2}}, "structure": {"cell": {"a": 4.289, "c": 20.524}, "sites": [["Ra", "4e", 0, 0, 0.1695], ["Mn", "4c", 0, 0.5, 0], ["O", "2a", 0, 0, 0], ["Se", "4e", 0, 0, 0.411], ["F", "4d", 0, 0.5, 0.25]], "relaxed_in": "r²SCAN", "starting_structure": "a guess, made by putting other elements into another crystal's structure, with its cell estimated from like compounds, by learned potentials and a fit to DFT's volumes"}, "ground_state": {"method": "r²SCAN", "program": "our DFT code", "energy_above_hull_meV_per_atom": 1, "magnetic_order": "antiferromagnetic"}, "notes_on_the_results": {"notes": ["The remaining notes are on the crystal's structure and ground state.", "Without a U, the gap in r²SCAN of a compound with moments on an open d shell can be several times too narrow."]}, "run_times": {"this_property": ["Our DFT code, r²SCAN single point with Bader charges (9 atoms, 243 k-points, spin-polarised): 2.0 min on 4 vCPUs (Intel Xeon)."]}}